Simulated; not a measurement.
{"series": "Thermal ALD on Ir(111) from Ir(C2H4)2(acac)", "what_changes": "the co-reactant", "about": "These values are gathered from the members' own records, and the series may have further members that aren't given here. A pair of members is compared in the methods that have both. The methods disagree on it if two put it in opposite orders, each by more than any stated margin, and it's otherwise too close to tell if one is within that margin. Signs are counted likewise. A percentage is null where the mean size is within the margin. Agreement between methods doesn't show that they're right.", "quantities": [{"quantity": "the lowest temperature at which the film grows, limited or not, in K", "methods_and_checks": ["Our own mean-field simulations of thermal ALD on one face of the film, every 25 °C from 50 to 650 °C, with rate constants from plane-wave DFT: rev-vdW-DF2's structures and vibrations, and each functional's single points. Doses are 10 Pa of the precursor for 2 s and 100 Pa of each co-reactant for 10 s. optB88-vdW is close kin to rev-vdW-DF2, and RPBE has no dispersion, which can give a molecule a false barrier to landing. The model has only the film's own surface and buries free carbon only where a quantity says so, so it can miss the decomposition that ends a real window. It assumes that by-products never return, so that an uphill cycle can run, that a dose of Si or B limits itself, and that just one layer of a compound film can react in a cycle, and mixes freely. It also assumes that H and a co-reactant's own species don't crowd the precursor's, though in DFT's layers they do. Many windows rest on that, so a note gives rev-vdW-DF2's value with shared crowding where it differs. Each cycle has its own list of steps, whose choice can change a carbon-bearing precursor's growth hundreds of times, and decide whether there is any. A full layer can jam, since a step's products need their whole size in it, which can give a false lack of growth. Growth can be very sensitive to those sizes: making one residue 7% smaller cut one cycle's a hundredfold, and giving fragments that differ only in H their own sizes, in place of one, moved some onsets by over 200 K, in several functionals alike. Growth counts as the film's where it's near its composition, the precursor doesn't go on depositing with its residues, and no one foreign solid stays favoured, with over one atom a nm² of its foreign elements on the face, through all the doses (in unlimited growth, the precursor's) of the last cycle, or of most of the last ones where they swing. One usually is after some dose, so a real film may be impure. Growth doesn't count as self-limited where a longer dose of the precursor, or of a co-reactant with Al or Zn, was found to raise the deposit steeply, to several layers. All four functionals put every checked deposition from a halide, a carbonyl or RuO4 too far uphill, by about half of its enthalpy's mean size, so a lack of growth, or etching, may be false even where they agree. This model missed our pass mark against published processes (70% of each outcome right, and temperatures within 50 K, better than guessing their median and 75% in order). So did an earlier version, whose cases guided its changes. It ran at its own doses, on flat faces, and is fitted to no case, but wasn't built blind to any. Growth counted, self-limited or not, at any temperature that the paper tried, unless one foreign solid stayed favoured. The figures are rev-vdW-DF2's. Its new cases are too few for a pass. Of 6 processes that grew the metal, it grew it in 3, but all of those are just old cases with one more dose. In 6 that grew an oxide or a nitride, it grew no metal, but nothing else either. For 7 precursors, its temperatures of decomposition were a mean 219 K from the published ones (42% of the absolute temperature; +162 K with its sign), or 120 K (23%; +40 K) if their carbon can become graphite, against 85 K for guessing their median. Many of the published ones are only upper bounds, and one is disputed. On the old cases, which are no test of the changes, it grew the metal in 19 of the 24 that did (RPBE in 4, and rev-vdW-DF2 in 2 if every adsorbate crowds every other), and wrongly in 3 of the 11 that didn't. It was off by 78 K (16%; +58 K) in 18 lowest reported temperatures of growth, against 47 K for guessing, and by 267 K (50%; +255 K) in 8 of decomposition, or 126 K (24%; +37 K) with graphite, against 86 K. Temperatures outside 50 to 650 °C count as those ends, and without graphite 9 of the 15 precursors didn't decompose below 650 °C. Most of the processes that grew the metal burn the ligands of Ru, Rh or Ir, and none confirms the model's growth from a chloride, or of a silicide or an aluminide. The model also missed our pass mark on published processes for Co, Cu, Ni, Pt, W and four nitrides, with no silicide or aluminide among them. They were listed beforehand, but the model was then changed after runs on closely related cycles, and a few weren't calculated. In rev-vdW-DF2 it grew the metal in 13 of 15 that did (7 if every adsorbate crowds every other, and 4 in RPBE), though two of those were only a Cu precursor's own decomposition. The count stayed at 13 until more of nitrogen's steps were added, which made it 14, but that came after these results had been seen, so the gain is no test. It grew the metal in just 2 of 12 more that had been set aside as poorer tests. It grew a conducting nitride in 2 of 10 that did, and only from 450 °C. Of 28 that gave an oxide, another nitride or nothing, it wrongly grew the conductor in 11 (4 with that crowding), and nothing in 14. With O₂ or O₃ as the only co-reactant, all 12 processes of Co, Cu, Ni and W really gave oxides, but it gave the metal in 7. It was off by a mean 122 K (23% of the absolute temperature; +89 K with its sign) in 11 lowest reported temperatures of growth, most of all on the nitrides, against 79 K for guessing their median. In 11 temperatures of decomposition, many only bounds and none on Cu or Ni, it was off by 264 K (51%; +264 K), or 135 K (26%; +84 K) with graphite, against 66 K. Those figures count as 650 °C the 2 that didn't grow below that, and the 7 that didn't decompose (1 with graphite)."], "members": [{"member": "(CH3)2NNH2", "note": "None up to 923 K in rev-vdW-DF2, r²SCAN+rVV10, optB88-vdW and RPBE. With shared crowding, 623 K. The cycles already deposit from 473 K in rev-vdW-DF2 (solid C), 498 K in r²SCAN+rVV10 (solid C) and 523 K in optB88-vdW (solid C), and only the favouring of that solid keeps this from counting. How much of it would form wasn't calculated. The precursor's carbon has no sink in the model's main runs, so any that stays shuts the face, and limits the growth by assumption. A lack of deposition by the precursor alone, or a window's upper end, is therefore no sign that it's stable. In the other limit, if its carbon can also become graphite with no barrier, which may be too easy, the precursor alone first goes on depositing at 150 °C in rev-vdW-DF2. Only bare C atoms and chains become graphite, so any other fragments can jam the face, and delay that by over 100 K."}, {"member": "(CH3)3CNH2", "note": "None up to 923 K in rev-vdW-DF2, r²SCAN+rVV10, optB88-vdW and RPBE. The cycles already deposit from 748 K in rev-vdW-DF2 (solid C), 723 K in r²SCAN+rVV10 (solid C) and 673 K in optB88-vdW (solid C), and only the favouring of that solid keeps this from counting. How much of it would form wasn't calculated. The precursor's carbon has no sink in the model's main runs, so any that stays shuts the face, and limits the growth by assumption. A lack of deposition by the precursor alone, or a window's upper end, is therefore no sign that it's stable. In the other limit, if its carbon can also become graphite with no barrier, which may be too easy, the precursor alone first goes on depositing at 150 °C in rev-vdW-DF2. Only bare C atoms and chains become graphite, so any other fragments can jam the face, and delay that by over 100 K."}, {"member": "AlH3(N(CH3)3)", "note": "None up to 923 K in rev-vdW-DF2, r²SCAN+rVV10, optB88-vdW and RPBE. The precursor's carbon has no sink in the model's main runs, so any that stays shuts the face, and limits the growth by assumption. A lack of deposition by the precursor alone, or a window's upper end, is therefore no sign that it's stable. In the other limit, if its carbon can also become graphite with no barrier, which may be too easy, the precursor alone first goes on depositing at 150 °C in rev-vdW-DF2. Only bare C atoms and chains become graphite, so any other fragments can jam the face, and delay that by over 100 K."}, {"member": "B2H6", "note": "None up to 923 K in rev-vdW-DF2, r²SCAN+rVV10, optB88-vdW and RPBE. The cycles already deposit from 623 K in rev-vdW-DF2 (solid B), 623 K in r²SCAN+rVV10 (solid B) and 573 K in optB88-vdW (solid B), and only the favouring of that solid keeps this from counting. How much of it would form wasn't calculated. The precursor's carbon has no sink in the model's main runs, so any that stays shuts the face, and limits the growth by assumption. A lack of deposition by the precursor alone, or a window's upper end, is therefore no sign that it's stable. In the other limit, if its carbon can also become graphite with no barrier, which may be too easy, the precursor alone first goes on depositing at 150 °C in rev-vdW-DF2. Only bare C atoms and chains become graphite, so any other fragments can jam the face, and delay that by over 100 K. Near or below the simulated amounts of B*, DFT's layers rebuild the face or react, so their saturation is unsure, and a real face may go on reacting."}, {"member": "CH3CH(CH3)OH", "note": "None up to 923 K in rev-vdW-DF2, r²SCAN+rVV10, optB88-vdW and RPBE. The cycles already deposit from 598 K in rev-vdW-DF2 (solid C), 623 K in r²SCAN+rVV10 (solid C) and 573 K in optB88-vdW (solid C), and only the favouring of that solid keeps this from counting. How much of it would form wasn't calculated. The precursor's carbon has no sink in the model's main runs, so any that stays shuts the face, and limits the growth by assumption. A lack of deposition by the precursor alone, or a window's upper end, is therefore no sign that it's stable. In the other limit, if its carbon can also become graphite with no barrier, which may be too easy, the precursor alone first goes on depositing at 150 °C in rev-vdW-DF2. Only bare C atoms and chains become graphite, so any other fragments can jam the face, and delay that by over 100 K."}, {"member": "CH3CH2I and then H2", "note": "None up to 923 K in rev-vdW-DF2, optB88-vdW and RPBE. With shared crowding, 448 K. The cycles already deposit from 423 K in rev-vdW-DF2 (solid C) and 398 K in optB88-vdW (solid C), and only the favouring of that solid keeps this from counting. How much of it would form wasn't calculated. The precursor's carbon has no sink in the model's main runs, so any that stays shuts the face, and limits the growth by assumption. A lack of deposition by the precursor alone, or a window's upper end, is therefore no sign that it's stable. In the other limit, if its carbon can also become graphite with no barrier, which may be too easy, the precursor alone first goes on depositing at 150 °C in rev-vdW-DF2. Only bare C atoms and chains become graphite, so any other fragments can jam the face, and delay that by over 100 K.", "r²SCAN+rVV10": 448.0}, {"member": "CH3CH2OH", "note": "None up to 923 K in rev-vdW-DF2, r²SCAN+rVV10, optB88-vdW and RPBE. The cycles already deposit from 598 K in rev-vdW-DF2 (solid C), 623 K in r²SCAN+rVV10 (solid C) and 573 K in optB88-vdW (solid C), and only the favouring of that solid keeps this from counting. How much of it would form wasn't calculated. The precursor's carbon has no sink in the model's main runs, so any that stays shuts the face, and limits the growth by assumption. A lack of deposition by the precursor alone, or a window's upper end, is therefore no sign that it's stable. In the other limit, if its carbon can also become graphite with no barrier, which may be too easy, the precursor alone first goes on depositing at 150 °C in rev-vdW-DF2. Only bare C atoms and chains become graphite, so any other fragments can jam the face, and delay that by over 100 K."}, {"member": "CH3OH", "note": "None up to 923 K in rev-vdW-DF2, r²SCAN+rVV10, optB88-vdW and RPBE. The cycles already deposit from 598 K in rev-vdW-DF2 (solid C), 623 K in r²SCAN+rVV10 (solid C) and 573 K in optB88-vdW (solid C), and only the favouring of that solid keeps this from counting. How much of it would form wasn't calculated. The precursor's carbon has no sink in the model's main runs, so any that stays shuts the face, and limits the growth by assumption. A lack of deposition by the precursor alone, or a window's upper end, is therefore no sign that it's stable. In the other limit, if its carbon can also become graphite with no barrier, which may be too easy, the precursor alone first goes on depositing at 150 °C in rev-vdW-DF2. Only bare C atoms and chains become graphite, so any other fragments can jam the face, and delay that by over 100 K."}, {"member": "H2", "note": "None up to 923 K in rev-vdW-DF2, optB88-vdW and RPBE. The cycles already deposit from 423 K in rev-vdW-DF2 (solid C) and 423 K in optB88-vdW (solid C), and only the favouring of that solid keeps this from counting. How much of it would form wasn't calculated. The precursor's carbon has no sink in the model's main runs, so any that stays shuts the face, and limits the growth by assumption. A lack of deposition by the precursor alone, or a window's upper end, is therefore no sign that it's stable. In the other limit, if its carbon can also become graphite with no barrier, which may be too easy, the precursor alone first goes on depositing at 150 °C in rev-vdW-DF2. Only bare C atoms and chains become graphite, so any other fragments can jam the face, and delay that by over 100 K.", "r²SCAN+rVV10": 448.0}, {"member": "H2O", "note": "None up to 923 K in RPBE. With shared crowding, none. The cycles already deposit from 423 K in rev-vdW-DF2 (solid C), 423 K in r²SCAN+rVV10 (solid C) and 423 K in optB88-vdW (solid C), and only the favouring of that solid keeps this from counting. How much of it would form wasn't calculated. At 325 °C rev-vdW-DF2 favours solid C after Ir(C2H4)2(acac), by 1.07 eV an atom. The model keeps such atoms on top, for another dose to remove, so a real film may be less pure, or that solid. The precursor's carbon has no sink in the model's main runs, so any that stays shuts the face, and limits the growth by assumption. A lack of deposition by the precursor alone, or a window's upper end, is therefore no sign that it's stable. In the other limit, if its carbon can also become graphite with no barrier, which may be too easy, the precursor alone first goes on depositing at 150 °C in rev-vdW-DF2. Only bare C atoms and chains become graphite, so any other fragments can jam the face, and delay that by over 100 K.", "rev-vdW-DF2": 498.0, "r²SCAN+rVV10": 498.0, "optB88-vdW": 498.0}, {"member": "H2O2", "note": "None up to 923 K in RPBE. With shared crowding, 623 K. The cycles already deposit from 423 K in rev-vdW-DF2 (solid C), 398 K in r²SCAN+rVV10 (solid IrO2) and 448 K in optB88-vdW (solid IrO2), and only the favouring of that solid keeps this from counting. How much of it would form wasn't calculated. At 275 °C rev-vdW-DF2 favours solid C after Ir(C2H4)2(acac), by 0.99 eV an atom; and IrO2 after H2O2, by 0.48 eV an atom. The model keeps such atoms on top, for another dose to remove, so a real film may be less pure, or that solid. The precursor's carbon has no sink in the model's main runs, so any that stays shuts the face, and limits the growth by assumption. A lack of deposition by the precursor alone, or a window's upper end, is therefore no sign that it's stable. In the other limit, if its carbon can also become graphite with no barrier, which may be too easy, the precursor alone first goes on depositing at 150 °C in rev-vdW-DF2. Only bare C atoms and chains become graphite, so any other fragments can jam the face, and delay that by over 100 K. IrO2 or IrO3 leaves as fast as its vapour pressure in the model allows at 325 to 600 and 650 °C in rev-vdW-DF2; 500 to 650 °C in r²SCAN+rVV10; 325 to 650 °C in optB88-vdW. That rate is an upper bound, and the pressure can be several powers of ten off, so any etching, onset or end of growth there is unsure. Up to 400 °C the film is etched as IrO3 in only some functionals (400 °C in rev-vdW-DF2; 100 to 400 °C in RPBE), so that may be their error. At 100 °C that gas's vapour pressure is about 1e-16 Pa in rev-vdW-DF2, 1e-25 Pa in r²SCAN+rVV10, 1e-17 Pa in optB88-vdW and 1e3 Pa in RPBE.", "rev-vdW-DF2": 473.0, "r²SCAN+rVV10": 448.0, "optB88-vdW": 523.0}, {"member": "HCHO", "note": "None up to 923 K in rev-vdW-DF2, r²SCAN+rVV10, optB88-vdW and RPBE. The cycles already deposit from 498 K in rev-vdW-DF2 (solid C), 498 K in r²SCAN+rVV10 (solid C) and 523 K in optB88-vdW (solid C), and only the favouring of that solid keeps this from counting. How much of it would form wasn't calculated. The precursor's carbon has no sink in the model's main runs, so any that stays shuts the face, and limits the growth by assumption. A lack of deposition by the precursor alone, or a window's upper end, is therefore no sign that it's stable. In the other limit, if its carbon can also become graphite with no barrier, which may be too easy, the precursor alone first goes on depositing at 150 °C in rev-vdW-DF2. Only bare C atoms and chains become graphite, so any other fragments can jam the face, and delay that by over 100 K."}, {"member": "HCOOH", "note": "None up to 923 K in r²SCAN+rVV10 and RPBE. With shared crowding, 598 K. The cycles already deposit from 473 K in rev-vdW-DF2 (solid C), 473 K in r²SCAN+rVV10 (solid C) and 498 K in optB88-vdW (solid C), and only the favouring of that solid keeps this from counting. How much of it would form wasn't calculated. At 375 °C rev-vdW-DF2 favours solid C after Ir(C2H4)2(acac), by 1.11 eV an atom. The model keeps such atoms on top, for another dose to remove, so a real film may be less pure, or that solid. The precursor's carbon has no sink in the model's main runs, so any that stays shuts the face, and limits the growth by assumption. A lack of deposition by the precursor alone, or a window's upper end, is therefore no sign that it's stable. In the other limit, if its carbon can also become graphite with no barrier, which may be too easy, the precursor alone first goes on depositing at 150 °C in rev-vdW-DF2. Only bare C atoms and chains become graphite, so any other fragments can jam the face, and delay that by over 100 K.", "rev-vdW-DF2": 623.0, "optB88-vdW": 598.0}, {"member": "HI and then H2", "note": "None up to 923 K in rev-vdW-DF2, optB88-vdW and RPBE. With shared crowding, 448 K. The cycles already deposit from 423 K in rev-vdW-DF2 (solid C) and 398 K in optB88-vdW (solid C), and only the favouring of that solid keeps this from counting. How much of it would form wasn't calculated. The precursor's carbon has no sink in the model's main runs, so any that stays shuts the face, and limits the growth by assumption. A lack of deposition by the precursor alone, or a window's upper end, is therefore no sign that it's stable. In the other limit, if its carbon can also become graphite with no barrier, which may be too easy, the precursor alone first goes on depositing at 150 °C in rev-vdW-DF2. Only bare C atoms and chains become graphite, so any other fragments can jam the face, and delay that by over 100 K.", "r²SCAN+rVV10": 448.0}, {"member": "N2H4", "note": "None up to 923 K in RPBE. The cycles already deposit from 498 K in rev-vdW-DF2 (solid C), 473 K in r²SCAN+rVV10 (solid C) and 473 K in optB88-vdW (solid C), and only the favouring of that solid keeps this from counting. How much of it would form wasn't calculated. At 375 °C rev-vdW-DF2 favours solid C after Ir(C2H4)2(acac), by 1.10 eV an atom. The model keeps such atoms on top, for another dose to remove, so a real film may be less pure, or that solid. The precursor's carbon has no sink in the model's main runs, so any that stays shuts the face, and limits the growth by assumption. A lack of deposition by the precursor alone, or a window's upper end, is therefore no sign that it's stable. In the other limit, if its carbon can also become graphite with no barrier, which may be too easy, the precursor alone first goes on depositing at 150 °C in rev-vdW-DF2. Only bare C atoms and chains become graphite, so any other fragments can jam the face, and delay that by over 100 K. Near or below the simulated amounts of NH*, DFT's layers rebuild the face or react, so their saturation is unsure, and a real face may go on reacting.", "rev-vdW-DF2": 598.0, "r²SCAN+rVV10": 623.0, "optB88-vdW": 598.0}, {"member": "N2O", "note": "None up to 923 K in RPBE. With shared crowding, 623 K. The cycles already deposit from 423 K in rev-vdW-DF2 (solid C), 448 K in r²SCAN+rVV10 (solid C) and 448 K in optB88-vdW (solid C), and only the favouring of that solid keeps this from counting. How much of it would form wasn't calculated. At 300 °C rev-vdW-DF2 favours solid C after Ir(C2H4)2(acac), by 1.06 eV an atom; and IrO2 after N2O, by 0.21 eV an atom. The model keeps such atoms on top, for another dose to remove, so a real film may be less pure, or that solid. Its outcome depends on steps whose tops weren't found. The precursor's carbon has no sink in the model's main runs, so any that stays shuts the face, and limits the growth by assumption. A lack of deposition by the precursor alone, or a window's upper end, is therefore no sign that it's stable. In the other limit, if its carbon can also become graphite with no barrier, which may be too easy, the precursor alone first goes on depositing at 150 °C in rev-vdW-DF2. Only bare C atoms and chains become graphite, so any other fragments can jam the face, and delay that by over 100 K. IrO3 leaves as fast as its vapour pressure in the model allows at 325 to 400 °C in rev-vdW-DF2; 500 to 625 °C in r²SCAN+rVV10; 325 to 475 °C in optB88-vdW. That rate is an upper bound, and the pressure can be several powers of ten off, so any etching, onset or end of growth there is unsure. Up to 400 °C the film is etched as IrO3 in only some functionals (400 °C in rev-vdW-DF2; 350 to 400 °C in RPBE), so that may be their error. At 350 °C that gas's vapour pressure is about 1e-5 Pa in rev-vdW-DF2, 1e-10 Pa in r²SCAN+rVV10, 1e-6 Pa in optB88-vdW and 1e6 Pa in RPBE.", "rev-vdW-DF2": 523.0, "r²SCAN+rVV10": 573.0, "optB88-vdW": 523.0}, {"member": "NH3", "note": "None up to 923 K in RPBE. With shared crowding, 648 K. The cycles already deposit from 548 K in rev-vdW-DF2 (solid C), 573 K in r²SCAN+rVV10 (solid C) and 548 K in optB88-vdW (solid C), and only the favouring of that solid keeps this from counting. How much of it would form wasn't calculated. At 375 °C rev-vdW-DF2 favours solid C after Ir(C2H4)2(acac), by 1.10 eV an atom. The model keeps such atoms on top, for another dose to remove, so a real film may be less pure, or that solid. The precursor's carbon has no sink in the model's main runs, so any that stays shuts the face, and limits the growth by assumption. A lack of deposition by the precursor alone, or a window's upper end, is therefore no sign that it's stable. In the other limit, if its carbon can also become graphite with no barrier, which may be too easy, the precursor alone first goes on depositing at 150 °C in rev-vdW-DF2. Only bare C atoms and chains become graphite, so any other fragments can jam the face, and delay that by over 100 K.", "rev-vdW-DF2": 598.0, "r²SCAN+rVV10": 623.0, "optB88-vdW": 623.0}, {"member": "NH3 and then H2", "note": "None up to 923 K in RPBE. With shared crowding, none. The cycles already deposit from 423 K in rev-vdW-DF2 (solid C) and 398 K in optB88-vdW (solid C), and only the favouring of that solid keeps this from counting. How much of it would form wasn't calculated. At 375 °C rev-vdW-DF2 favours solid C after Ir(C2H4)2(acac), by 1.11 eV an atom. The model keeps such atoms on top, for another dose to remove, so a real film may be less pure, or that solid. The precursor's carbon has no sink in the model's main runs, so any that stays shuts the face, and limits the growth by assumption. A lack of deposition by the precursor alone, or a window's upper end, is therefore no sign that it's stable. In the other limit, if its carbon can also become graphite with no barrier, which may be too easy, the precursor alone first goes on depositing at 150 °C in rev-vdW-DF2. Only bare C atoms and chains become graphite, so any other fragments can jam the face, and delay that by over 100 K.", "rev-vdW-DF2": 598.0, "r²SCAN+rVV10": 448.0, "optB88-vdW": 598.0}, {"member": "O2", "note": "None up to 923 K in RPBE. With shared crowding, none. The cycles already deposit from 423 K in rev-vdW-DF2 (solid C), 398 K in r²SCAN+rVV10 (solid C) and 448 K in optB88-vdW (solid IrO2), and only the favouring of that solid keeps this from counting. How much of it would form wasn't calculated. At 275 °C rev-vdW-DF2 favours solid C after Ir(C2H4)2(acac), by 0.99 eV an atom; and IrO2 after O2, by 0.44 eV an atom. The model keeps such atoms on top, for another dose to remove, so a real film may be less pure, or that solid. The precursor's carbon has no sink in the model's main runs, so any that stays shuts the face, and limits the growth by assumption. A lack of deposition by the precursor alone, or a window's upper end, is therefore no sign that it's stable. In the other limit, if its carbon can also become graphite with no barrier, which may be too easy, the precursor alone first goes on depositing at 150 °C in rev-vdW-DF2. Only bare C atoms and chains become graphite, so any other fragments can jam the face, and delay that by over 100 K. IrO2 or IrO3 leaves as fast as its vapour pressure in the model allows at 325 to 650 °C in rev-vdW-DF2; 500 to 650 °C in r²SCAN+rVV10; 325 to 650 °C in optB88-vdW. That rate is an upper bound, and the pressure can be several powers of ten off, so any etching, onset or end of growth there is unsure. Up to 400 °C the film is etched as IrO3 in only some functionals (400 °C in rev-vdW-DF2; 50 to 400 °C in RPBE), so that may be their error. At 50 °C that gas's vapour pressure is about 1e-21 Pa in rev-vdW-DF2, 1e-30 Pa in r²SCAN+rVV10, 1e-22 Pa in optB88-vdW and 1e2 Pa in RPBE.", "rev-vdW-DF2": 473.0, "r²SCAN+rVV10": 523.0, "optB88-vdW": 523.0}, {"member": "O2 and then CH3OH", "note": "None up to 923 K in RPBE. With shared crowding, none. The cycles already deposit from 398 K in rev-vdW-DF2 (solid C), 398 K in r²SCAN+rVV10 (solid C) and 448 K in optB88-vdW (solid C), and only the favouring of that solid keeps this from counting. How much of it would form wasn't calculated. At 225 °C rev-vdW-DF2 favours solid C after Ir(C2H4)2(acac), by 0.87 eV an atom; and IrO2 after O2, by 0.47 eV an atom; and C after CH3OH, by 0.60 eV an atom. The model keeps such atoms on top, for another dose to remove, so a real film may be less pure, or that solid. Its outcome depends on steps whose tops weren't found. The precursor's carbon has no sink in the model's main runs, so any that stays shuts the face, and limits the growth by assumption. A lack of deposition by the precursor alone, or a window's upper end, is therefore no sign that it's stable. In the other limit, if its carbon can also become graphite with no barrier, which may be too easy, the precursor alone first goes on depositing at 150 °C in rev-vdW-DF2. Only bare C atoms and chains become graphite, so any other fragments can jam the face, and delay that by over 100 K. IrO2 or IrO3 leaves as fast as its vapour pressure in the model allows at 325 to 650 °C in rev-vdW-DF2; 500 to 650 °C in r²SCAN+rVV10; 325 to 650 °C in optB88-vdW. That rate is an upper bound, and the pressure can be several powers of ten off, so any etching, onset or end of growth there is unsure. Up to 400 °C the film is etched as IrO3 in only some functionals (350 to 400 °C in rev-vdW-DF2; 50 to 400 °C in RPBE), so that may be their error. At 50 °C that gas's vapour pressure is about 1e-21 Pa in rev-vdW-DF2, 1e-30 Pa in r²SCAN+rVV10, 1e-22 Pa in optB88-vdW and 1e2 Pa in RPBE.", "rev-vdW-DF2": 423.0, "r²SCAN+rVV10": 523.0, "optB88-vdW": 523.0}, {"member": "O2 and then H2", "note": "None up to 923 K in RPBE. With shared crowding, 573 K. At 250 °C rev-vdW-DF2 favours solid C after Ir(C2H4)2(acac), by 1.03 eV an atom; and IrO2 after O2, by 0.46 eV an atom. The model keeps such atoms on top, for another dose to remove, so a real film may be less pure, or that solid. The precursor's carbon has no sink in the model's main runs, so any that stays shuts the face, and limits the growth by assumption. A lack of deposition by the precursor alone, or a window's upper end, is therefore no sign that it's stable. In the other limit, if its carbon can also become graphite with no barrier, which may be too easy, the precursor alone first goes on depositing at 150 °C in rev-vdW-DF2. Only bare C atoms and chains become graphite, so any other fragments can jam the face, and delay that by over 100 K. IrO2 or IrO3 leaves as fast as its vapour pressure in the model allows at 325 to 650 °C in rev-vdW-DF2; 500 to 650 °C in r²SCAN+rVV10; 325 to 650 °C in optB88-vdW. That rate is an upper bound, and the pressure can be several powers of ten off, so any etching, onset or end of growth there is unsure. Up to 400 °C the film is etched as IrO3 in only some functionals (400 °C in rev-vdW-DF2; 50 to 400 °C in RPBE), so that may be their error. At 50 °C that gas's vapour pressure is about 1e-21 Pa in rev-vdW-DF2, 1e-30 Pa in r²SCAN+rVV10, 1e-22 Pa in optB88-vdW and 1e2 Pa in RPBE.", "rev-vdW-DF2": 398.0, "r²SCAN+rVV10": 398.0, "optB88-vdW": 448.0}, {"member": "O2 and then NH3", "note": "None up to 923 K in RPBE. With shared crowding, 573 K. The cycles already deposit from 398 K in rev-vdW-DF2 (solid C), 398 K in r²SCAN+rVV10 (solid C) and 448 K in optB88-vdW (solid C), and only the favouring of that solid keeps this from counting. How much of it would form wasn't calculated. At 275 °C rev-vdW-DF2 favours solid C after Ir(C2H4)2(acac), by 1.04 eV an atom; and IrO2 after O2, by 0.44 eV an atom. The model keeps such atoms on top, for another dose to remove, so a real film may be less pure, or that solid. The precursor's carbon has no sink in the model's main runs, so any that stays shuts the face, and limits the growth by assumption. A lack of deposition by the precursor alone, or a window's upper end, is therefore no sign that it's stable. In the other limit, if its carbon can also become graphite with no barrier, which may be too easy, the precursor alone first goes on depositing at 150 °C in rev-vdW-DF2. Only bare C atoms and chains become graphite, so any other fragments can jam the face, and delay that by over 100 K. IrO2 or IrO3 leaves as fast as its vapour pressure in the model allows at 325 to 650 °C in rev-vdW-DF2; 500 to 650 °C in r²SCAN+rVV10; 325 to 650 °C in optB88-vdW. That rate is an upper bound, and the pressure can be several powers of ten off, so any etching, onset or end of growth there is unsure. Up to 400 °C the film is etched as IrO3 in only some functionals (400 °C in rev-vdW-DF2; 50 to 400 °C in RPBE), so that may be their error. At 50 °C that gas's vapour pressure is about 1e-21 Pa in rev-vdW-DF2, 1e-30 Pa in r²SCAN+rVV10, 1e-22 Pa in optB88-vdW and 1e2 Pa in RPBE.", "rev-vdW-DF2": 448.0, "r²SCAN+rVV10": 473.0, "optB88-vdW": 498.0}, {"member": "O3", "note": "None up to 923 K in RPBE. With shared crowding, 623 K. The cycles already deposit from 398 K in rev-vdW-DF2 (solid IrO2), 398 K in r²SCAN+rVV10 (solid IrO2) and 448 K in optB88-vdW (solid IrO2), and only the favouring of that solid keeps this from counting. How much of it would form wasn't calculated. At 275 °C rev-vdW-DF2 favours solid C after Ir(C2H4)2(acac), by 0.99 eV an atom; and IrO2 after O3, by 1.02 eV an atom. The model keeps such atoms on top, for another dose to remove, so a real film may be less pure, or that solid. The precursor's carbon has no sink in the model's main runs, so any that stays shuts the face, and limits the growth by assumption. A lack of deposition by the precursor alone, or a window's upper end, is therefore no sign that it's stable. In the other limit, if its carbon can also become graphite with no barrier, which may be too easy, the precursor alone first goes on depositing at 150 °C in rev-vdW-DF2. Only bare C atoms and chains become graphite, so any other fragments can jam the face, and delay that by over 100 K. IrO2 or IrO3 leaves as fast as its vapour pressure in the model allows at 325 to 350 and 425 to 650 °C in rev-vdW-DF2; 500 to 650 °C in r²SCAN+rVV10; 325 to 650 °C in optB88-vdW. That rate is an upper bound, and the pressure can be several powers of ten off, so any etching, onset or end of growth there is unsure. Up to 400 °C the film is etched as IrO3 in only some functionals (50 to 400 °C in RPBE), so that may be their error. At 50 °C that gas's vapour pressure is about 1e-21 Pa in rev-vdW-DF2, 1e-30 Pa in r²SCAN+rVV10, 1e-22 Pa in optB88-vdW and 1e2 Pa in RPBE. Near or below the simulated amounts of O*, DFT's layers rebuild the face or react, so their saturation is unsure, and a real face may go on reacting.", "rev-vdW-DF2": 423.0, "r²SCAN+rVV10": 448.0, "optB88-vdW": 473.0}, {"member": "O3 and then H2", "note": "None up to 923 K in RPBE. With shared crowding, 498 K. At 250 °C rev-vdW-DF2 favours solid C after Ir(C2H4)2(acac), by 1.03 eV an atom; and IrO2 after O3, by 1.05 eV an atom. The model keeps such atoms on top, for another dose to remove, so a real film may be less pure, or that solid. The precursor's carbon has no sink in the model's main runs, so any that stays shuts the face, and limits the growth by assumption. A lack of deposition by the precursor alone, or a window's upper end, is therefore no sign that it's stable. In the other limit, if its carbon can also become graphite with no barrier, which may be too easy, the precursor alone first goes on depositing at 150 °C in rev-vdW-DF2. Only bare C atoms and chains become graphite, so any other fragments can jam the face, and delay that by over 100 K. IrO2 or IrO3 leaves as fast as its vapour pressure in the model allows at 325 to 350 and 425 to 650 °C in rev-vdW-DF2; 500 to 650 °C in r²SCAN+rVV10; 325 to 650 °C in optB88-vdW. That rate is an upper bound, and the pressure can be several powers of ten off, so any etching, onset or end of growth there is unsure. Up to 400 °C the film is etched as IrO3 in only some functionals (400 °C in rev-vdW-DF2; 50 to 400 °C in RPBE), so that may be their error. At 50 °C that gas's vapour pressure is about 1e-21 Pa in rev-vdW-DF2, 1e-30 Pa in r²SCAN+rVV10, 1e-22 Pa in optB88-vdW and 1e2 Pa in RPBE.", "rev-vdW-DF2": 398.0, "r²SCAN+rVV10": 398.0, "optB88-vdW": 448.0}, {"member": "Si2H6", "note": "None up to 923 K in rev-vdW-DF2, r²SCAN+rVV10, optB88-vdW and RPBE. The cycles already deposit from 623 K in rev-vdW-DF2 (solid SiC), 623 K in r²SCAN+rVV10 (solid SiC) and 573 K in optB88-vdW (solid SiC), and only the favouring of that solid keeps this from counting. How much of it would form wasn't calculated. The precursor's carbon has no sink in the model's main runs, so any that stays shuts the face, and limits the growth by assumption. A lack of deposition by the precursor alone, or a window's upper end, is therefore no sign that it's stable. In the other limit, if its carbon can also become graphite with no barrier, which may be too easy, the precursor alone first goes on depositing at 150 °C in rev-vdW-DF2. Only bare C atoms and chains become graphite, so any other fragments can jam the face, and delay that by over 100 K."}, {"member": "SiH(CH3)3", "note": "None up to 923 K in rev-vdW-DF2, r²SCAN+rVV10, optB88-vdW and RPBE. The cycles already deposit from 623 K in rev-vdW-DF2 (solid C), 623 K in r²SCAN+rVV10 (solid C) and 573 K in optB88-vdW (solid C), and only the favouring of that solid keeps this from counting. How much of it would form wasn't calculated. The precursor's carbon has no sink in the model's main runs, so any that stays shuts the face, and limits the growth by assumption. A lack of deposition by the precursor alone, or a window's upper end, is therefore no sign that it's stable. In the other limit, if its carbon can also become graphite with no barrier, which may be too easy, the precursor alone first goes on depositing at 150 °C in rev-vdW-DF2. Only bare C atoms and chains become graphite, so any other fragments can jam the face, and delay that by over 100 K."}, {"member": "SiH4", "note": "None up to 923 K in rev-vdW-DF2, r²SCAN+rVV10, optB88-vdW and RPBE. The cycles already deposit from 623 K in rev-vdW-DF2 (solid Si), 623 K in r²SCAN+rVV10 (solid Si) and 573 K in optB88-vdW (solid Si), and only the favouring of that solid keeps this from counting. How much of it would form wasn't calculated. The precursor's carbon has no sink in the model's main runs, so any that stays shuts the face, and limits the growth by assumption. A lack of deposition by the precursor alone, or a window's upper end, is therefore no sign that it's stable. In the other limit, if its carbon can also become graphite with no barrier, which may be too easy, the precursor alone first goes on depositing at 150 °C in rev-vdW-DF2. Only bare C atoms and chains become graphite, so any other fragments can jam the face, and delay that by over 100 K."}, {"member": "Zn(C2H5)2", "note": "None up to 923 K in rev-vdW-DF2, r²SCAN+rVV10, optB88-vdW and RPBE. The cycles already deposit from 623 K in rev-vdW-DF2 (solid C), 923 K in r²SCAN+rVV10 (solid C) and 573 K in optB88-vdW (solid C), and only the favouring of that solid keeps this from counting. How much of it would form wasn't calculated. The precursor's carbon has no sink in the model's main runs, so any that stays shuts the face, and limits the growth by assumption. A lack of deposition by the precursor alone, or a window's upper end, is therefore no sign that it's stable. In the other limit, if its carbon can also become graphite with no barrier, which may be too easy, the precursor alone first goes on depositing at 150 °C in rev-vdW-DF2. Only bare C atoms and chains become graphite, so any other fragments can jam the face, and delay that by over 100 K. Zn leaves as fast as its vapour pressure in the model allows at 200 to 650 °C in r²SCAN+rVV10. That rate is an upper bound, and the pressure can be several powers of ten off, so any etching, onset or end of growth there is unsure."}, {"member": "chd", "note": "None up to 923 K in rev-vdW-DF2, r²SCAN+rVV10, optB88-vdW and RPBE. With shared crowding, 498 K. The cycles already deposit from 398 K in optB88-vdW (solid C), and only the favouring of that solid keeps this from counting. How much of it would form wasn't calculated. The precursor's carbon has no sink in the model's main runs, so any that stays shuts the face, and limits the growth by assumption. A lack of deposition by the precursor alone, or a window's upper end, is therefore no sign that it's stable. In the other limit, if its carbon can also become graphite with no barrier, which may be too easy, the precursor alone first goes on depositing at 150 °C in rev-vdW-DF2. Only bare C atoms and chains become graphite, so any other fragments can jam the face, and delay that by over 100 K. At 275 °C in optB88-vdW the cycles don't settle, but swing, and their mean is given. Such swings need the model's uniform layer, and may not be real."}], "agreement": {"margin": 25.0, "all methods": {"on_each_member's_sign": {"agree": 13, "disagree": 0}, "on_each_pair's_order": {"agree": 41, "disagree": 5, "too_close_to_tell": 32}}, "rev-vdW-DF2 against r²SCAN+rVV10": {"on_each_member's_sign": {"agree": 12, "disagree": 0}, "on_each_pair's_order": {"agree": 37, "disagree": 5, "too_close_to_tell": 24}, "mean_difference": -10.4, "mean_absolute_difference_as_percent_of_the_mean_size": 7.9, "mean_absolute_difference_in_changes_between_members_as_percent_of_their_mean_size": 66.2}, "optB88-vdW against r²SCAN+rVV10": {"on_each_member's_sign": {"agree": 12, "disagree": 0}, "on_each_pair's_order": {"agree": 35, "disagree": 4, "too_close_to_tell": 27}, "mean_difference": 25.0, "mean_absolute_difference_as_percent_of_the_mean_size": 7.5, "mean_absolute_difference_in_changes_between_members_as_percent_of_their_mean_size": 63.3}}}, {"quantity": "the width of the film's window of self-limited growth up to 400 °C, in K (25 for each temperature in it)", "methods_and_checks": ["Our own mean-field simulations of thermal ALD on one face of the film, every 25 °C from 50 to 650 °C, with rate constants from plane-wave DFT: rev-vdW-DF2's structures and vibrations, and each functional's single points. Doses are 10 Pa of the precursor for 2 s and 100 Pa of each co-reactant for 10 s. optB88-vdW is close kin to rev-vdW-DF2, and RPBE has no dispersion, which can give a molecule a false barrier to landing. The model has only the film's own surface and buries free carbon only where a quantity says so, so it can miss the decomposition that ends a real window. It assumes that by-products never return, so that an uphill cycle can run, that a dose of Si or B limits itself, and that just one layer of a compound film can react in a cycle, and mixes freely. It also assumes that H and a co-reactant's own species don't crowd the precursor's, though in DFT's layers they do. Many windows rest on that, so a note gives rev-vdW-DF2's value with shared crowding where it differs. Each cycle has its own list of steps, whose choice can change a carbon-bearing precursor's growth hundreds of times, and decide whether there is any. A full layer can jam, since a step's products need their whole size in it, which can give a false lack of growth. Growth can be very sensitive to those sizes: making one residue 7% smaller cut one cycle's a hundredfold, and giving fragments that differ only in H their own sizes, in place of one, moved some onsets by over 200 K, in several functionals alike. Growth counts as the film's where it's near its composition, the precursor doesn't go on depositing with its residues, and no one foreign solid stays favoured, with over one atom a nm² of its foreign elements on the face, through all the doses (in unlimited growth, the precursor's) of the last cycle, or of most of the last ones where they swing. One usually is after some dose, so a real film may be impure. Growth doesn't count as self-limited where a longer dose of the precursor, or of a co-reactant with Al or Zn, was found to raise the deposit steeply, to several layers. All four functionals put every checked deposition from a halide, a carbonyl or RuO4 too far uphill, by about half of its enthalpy's mean size, so a lack of growth, or etching, may be false even where they agree. This model missed our pass mark against published processes (70% of each outcome right, and temperatures within 50 K, better than guessing their median and 75% in order). So did an earlier version, whose cases guided its changes. It ran at its own doses, on flat faces, and is fitted to no case, but wasn't built blind to any. Growth counted, self-limited or not, at any temperature that the paper tried, unless one foreign solid stayed favoured. The figures are rev-vdW-DF2's. Its new cases are too few for a pass. Of 6 processes that grew the metal, it grew it in 3, but all of those are just old cases with one more dose. In 6 that grew an oxide or a nitride, it grew no metal, but nothing else either. For 7 precursors, its temperatures of decomposition were a mean 219 K from the published ones (42% of the absolute temperature; +162 K with its sign), or 120 K (23%; +40 K) if their carbon can become graphite, against 85 K for guessing their median. Many of the published ones are only upper bounds, and one is disputed. On the old cases, which are no test of the changes, it grew the metal in 19 of the 24 that did (RPBE in 4, and rev-vdW-DF2 in 2 if every adsorbate crowds every other), and wrongly in 3 of the 11 that didn't. It was off by 78 K (16%; +58 K) in 18 lowest reported temperatures of growth, against 47 K for guessing, and by 267 K (50%; +255 K) in 8 of decomposition, or 126 K (24%; +37 K) with graphite, against 86 K. Temperatures outside 50 to 650 °C count as those ends, and without graphite 9 of the 15 precursors didn't decompose below 650 °C. Most of the processes that grew the metal burn the ligands of Ru, Rh or Ir, and none confirms the model's growth from a chloride, or of a silicide or an aluminide. The model also missed our pass mark on published processes for Co, Cu, Ni, Pt, W and four nitrides, with no silicide or aluminide among them. They were listed beforehand, but the model was then changed after runs on closely related cycles, and a few weren't calculated. In rev-vdW-DF2 it grew the metal in 13 of 15 that did (7 if every adsorbate crowds every other, and 4 in RPBE), though two of those were only a Cu precursor's own decomposition. The count stayed at 13 until more of nitrogen's steps were added, which made it 14, but that came after these results had been seen, so the gain is no test. It grew the metal in just 2 of 12 more that had been set aside as poorer tests. It grew a conducting nitride in 2 of 10 that did, and only from 450 °C. Of 28 that gave an oxide, another nitride or nothing, it wrongly grew the conductor in 11 (4 with that crowding), and nothing in 14. With O₂ or O₃ as the only co-reactant, all 12 processes of Co, Cu, Ni and W really gave oxides, but it gave the metal in 7. It was off by a mean 122 K (23% of the absolute temperature; +89 K with its sign) in 11 lowest reported temperatures of growth, most of all on the nitrides, against 79 K for guessing their median. In 11 temperatures of decomposition, many only bounds and none on Cu or Ni, it was off by 264 K (51%; +264 K), or 135 K (26%; +84 K) with graphite, against 66 K. Those figures count as 650 °C the 2 that didn't grow below that, and the 7 that didn't decompose (1 with graphite)."], "members": [{"member": "(CH3)2NNH2", "note": "With shared crowding, 50 K. The precursor's carbon has no sink in the model's main runs, so any that stays shuts the face, and limits the growth by assumption. A lack of deposition by the precursor alone, or a window's upper end, is therefore no sign that it's stable. In the other limit, if its carbon can also become graphite with no barrier, which may be too easy, the precursor alone first goes on depositing at 150 °C in rev-vdW-DF2. Only bare C atoms and chains become graphite, so any other fragments can jam the face, and delay that by over 100 K.", "rev-vdW-DF2": 0.0, "r²SCAN+rVV10": 0.0, "optB88-vdW": 0.0, "RPBE": 0.0}, {"member": "(CH3)3CNH2", "note": "The precursor's carbon has no sink in the model's main runs, so any that stays shuts the face, and limits the growth by assumption. A lack of deposition by the precursor alone, or a window's upper end, is therefore no sign that it's stable. In the other limit, if its carbon can also become graphite with no barrier, which may be too easy, the precursor alone first goes on depositing at 150 °C in rev-vdW-DF2. Only bare C atoms and chains become graphite, so any other fragments can jam the face, and delay that by over 100 K.", "rev-vdW-DF2": 0.0, "r²SCAN+rVV10": 0.0, "optB88-vdW": 0.0, "RPBE": 0.0}, {"member": "AlH3(N(CH3)3)", "note": "The precursor's carbon has no sink in the model's main runs, so any that stays shuts the face, and limits the growth by assumption. A lack of deposition by the precursor alone, or a window's upper end, is therefore no sign that it's stable. In the other limit, if its carbon can also become graphite with no barrier, which may be too easy, the precursor alone first goes on depositing at 150 °C in rev-vdW-DF2. Only bare C atoms and chains become graphite, so any other fragments can jam the face, and delay that by over 100 K.", "rev-vdW-DF2": 0.0, "r²SCAN+rVV10": 0.0, "optB88-vdW": 0.0, "RPBE": 0.0}, {"member": "B2H6", "note": "The precursor's carbon has no sink in the model's main runs, so any that stays shuts the face, and limits the growth by assumption. A lack of deposition by the precursor alone, or a window's upper end, is therefore no sign that it's stable. In the other limit, if its carbon can also become graphite with no barrier, which may be too easy, the precursor alone first goes on depositing at 150 °C in rev-vdW-DF2. Only bare C atoms and chains become graphite, so any other fragments can jam the face, and delay that by over 100 K. Near or below the simulated amounts of B*, DFT's layers rebuild the face or react, so their saturation is unsure, and a real face may go on reacting.", "rev-vdW-DF2": 0.0, "r²SCAN+rVV10": 0.0, "optB88-vdW": 0.0, "RPBE": 0.0}, {"member": "CH3CH(CH3)OH", "note": "The precursor's carbon has no sink in the model's main runs, so any that stays shuts the face, and limits the growth by assumption. A lack of deposition by the precursor alone, or a window's upper end, is therefore no sign that it's stable. In the other limit, if its carbon can also become graphite with no barrier, which may be too easy, the precursor alone first goes on depositing at 150 °C in rev-vdW-DF2. Only bare C atoms and chains become graphite, so any other fragments can jam the face, and delay that by over 100 K.", "rev-vdW-DF2": 0.0, "r²SCAN+rVV10": 0.0, "optB88-vdW": 0.0, "RPBE": 0.0}, {"member": "CH3CH2I and then H2", "note": "With shared crowding, 100 K. The precursor's carbon has no sink in the model's main runs, so any that stays shuts the face, and limits the growth by assumption. A lack of deposition by the precursor alone, or a window's upper end, is therefore no sign that it's stable. In the other limit, if its carbon can also become graphite with no barrier, which may be too easy, the precursor alone first goes on depositing at 150 °C in rev-vdW-DF2. Only bare C atoms and chains become graphite, so any other fragments can jam the face, and delay that by over 100 K.", "rev-vdW-DF2": 0.0, "r²SCAN+rVV10": 250.0, "optB88-vdW": 0.0, "RPBE": 0.0}, {"member": "CH3CH2OH", "note": "The precursor's carbon has no sink in the model's main runs, so any that stays shuts the face, and limits the growth by assumption. A lack of deposition by the precursor alone, or a window's upper end, is therefore no sign that it's stable. In the other limit, if its carbon can also become graphite with no barrier, which may be too easy, the precursor alone first goes on depositing at 150 °C in rev-vdW-DF2. Only bare C atoms and chains become graphite, so any other fragments can jam the face, and delay that by over 100 K.", "rev-vdW-DF2": 0.0, "r²SCAN+rVV10": 0.0, "optB88-vdW": 0.0, "RPBE": 0.0}, {"member": "CH3OH", "note": "The precursor's carbon has no sink in the model's main runs, so any that stays shuts the face, and limits the growth by assumption. A lack of deposition by the precursor alone, or a window's upper end, is therefore no sign that it's stable. In the other limit, if its carbon can also become graphite with no barrier, which may be too easy, the precursor alone first goes on depositing at 150 °C in rev-vdW-DF2. Only bare C atoms and chains become graphite, so any other fragments can jam the face, and delay that by over 100 K.", "rev-vdW-DF2": 0.0, "r²SCAN+rVV10": 0.0, "optB88-vdW": 0.0, "RPBE": 0.0}, {"member": "H2", "note": "The precursor's carbon has no sink in the model's main runs, so any that stays shuts the face, and limits the growth by assumption. A lack of deposition by the precursor alone, or a window's upper end, is therefore no sign that it's stable. In the other limit, if its carbon can also become graphite with no barrier, which may be too easy, the precursor alone first goes on depositing at 150 °C in rev-vdW-DF2. Only bare C atoms and chains become graphite, so any other fragments can jam the face, and delay that by over 100 K.", "rev-vdW-DF2": 0.0, "r²SCAN+rVV10": 250.0, "optB88-vdW": 0.0, "RPBE": 0.0}, {"member": "H2O", "note": "With shared crowding, 0 K. The precursor's own deposition leaves 0 K of rev-vdW-DF2's window if its carbon can also become graphite with no barrier. At 325 °C rev-vdW-DF2 favours solid C after Ir(C2H4)2(acac), by 1.07 eV an atom. The model keeps such atoms on top, for another dose to remove, so a real film may be less pure, or that solid. The precursor's carbon has no sink in the model's main runs, so any that stays shuts the face, and limits the growth by assumption. A lack of deposition by the precursor alone, or a window's upper end, is therefore no sign that it's stable. In the other limit, if its carbon can also become graphite with no barrier, which may be too easy, the precursor alone first goes on depositing at 150 °C in rev-vdW-DF2. Only bare C atoms and chains become graphite, so any other fragments can jam the face, and delay that by over 100 K.", "rev-vdW-DF2": 200.0, "r²SCAN+rVV10": 200.0, "optB88-vdW": 150.0, "RPBE": 0.0}, {"member": "H2O2", "note": "With shared crowding, 25 K. The precursor's own deposition leaves 0 K of rev-vdW-DF2's window if its carbon can also become graphite with no barrier. At 275 °C rev-vdW-DF2 favours solid C after Ir(C2H4)2(acac), by 0.99 eV an atom; and IrO2 after H2O2, by 0.48 eV an atom. The model keeps such atoms on top, for another dose to remove, so a real film may be less pure, or that solid. The precursor's carbon has no sink in the model's main runs, so any that stays shuts the face, and limits the growth by assumption. A lack of deposition by the precursor alone, or a window's upper end, is therefore no sign that it's stable. In the other limit, if its carbon can also become graphite with no barrier, which may be too easy, the precursor alone first goes on depositing at 150 °C in rev-vdW-DF2. Only bare C atoms and chains become graphite, so any other fragments can jam the face, and delay that by over 100 K. IrO2 or IrO3 leaves as fast as its vapour pressure in the model allows at 325 to 600 and 650 °C in rev-vdW-DF2; 500 to 650 °C in r²SCAN+rVV10; 325 to 650 °C in optB88-vdW. That rate is an upper bound, and the pressure can be several powers of ten off, so any etching, onset or end of growth there is unsure. Up to 400 °C the film is etched as IrO3 in only some functionals (400 °C in rev-vdW-DF2; 100 to 400 °C in RPBE), so that may be their error. At 100 °C that gas's vapour pressure is about 1e-16 Pa in rev-vdW-DF2, 1e-25 Pa in r²SCAN+rVV10, 1e-17 Pa in optB88-vdW and 1e3 Pa in RPBE.", "rev-vdW-DF2": 175.0, "r²SCAN+rVV10": 250.0, "optB88-vdW": 125.0, "RPBE": 0.0}, {"member": "HCHO", "note": "The precursor's carbon has no sink in the model's main runs, so any that stays shuts the face, and limits the growth by assumption. A lack of deposition by the precursor alone, or a window's upper end, is therefore no sign that it's stable. In the other limit, if its carbon can also become graphite with no barrier, which may be too easy, the precursor alone first goes on depositing at 150 °C in rev-vdW-DF2. Only bare C atoms and chains become graphite, so any other fragments can jam the face, and delay that by over 100 K.", "rev-vdW-DF2": 0.0, "r²SCAN+rVV10": 0.0, "optB88-vdW": 0.0, "RPBE": 0.0}, {"member": "HCOOH", "note": "With shared crowding, 50 K. The precursor's own deposition leaves 0 K of rev-vdW-DF2's window if its carbon can also become graphite with no barrier. At 375 °C rev-vdW-DF2 favours solid C after Ir(C2H4)2(acac), by 1.11 eV an atom. The model keeps such atoms on top, for another dose to remove, so a real film may be less pure, or that solid. The precursor's carbon has no sink in the model's main runs, so any that stays shuts the face, and limits the growth by assumption. A lack of deposition by the precursor alone, or a window's upper end, is therefore no sign that it's stable. In the other limit, if its carbon can also become graphite with no barrier, which may be too easy, the precursor alone first goes on depositing at 150 °C in rev-vdW-DF2. Only bare C atoms and chains become graphite, so any other fragments can jam the face, and delay that by over 100 K.", "rev-vdW-DF2": 75.0, "r²SCAN+rVV10": 0.0, "optB88-vdW": 50.0, "RPBE": 0.0}, {"member": "HI and then H2", "note": "With shared crowding, 200 K. The precursor's carbon has no sink in the model's main runs, so any that stays shuts the face, and limits the growth by assumption. A lack of deposition by the precursor alone, or a window's upper end, is therefore no sign that it's stable. In the other limit, if its carbon can also become graphite with no barrier, which may be too easy, the precursor alone first goes on depositing at 150 °C in rev-vdW-DF2. Only bare C atoms and chains become graphite, so any other fragments can jam the face, and delay that by over 100 K.", "rev-vdW-DF2": 0.0, "r²SCAN+rVV10": 250.0, "optB88-vdW": 0.0, "RPBE": 0.0}, {"member": "N2H4", "note": "With shared crowding, 0 K. The precursor's own deposition leaves 0 K of rev-vdW-DF2's window if its carbon can also become graphite with no barrier. At 375 °C rev-vdW-DF2 favours solid C after Ir(C2H4)2(acac), by 1.10 eV an atom. The model keeps such atoms on top, for another dose to remove, so a real film may be less pure, or that solid. The precursor's carbon has no sink in the model's main runs, so any that stays shuts the face, and limits the growth by assumption. A lack of deposition by the precursor alone, or a window's upper end, is therefore no sign that it's stable. In the other limit, if its carbon can also become graphite with no barrier, which may be too easy, the precursor alone first goes on depositing at 150 °C in rev-vdW-DF2. Only bare C atoms and chains become graphite, so any other fragments can jam the face, and delay that by over 100 K. Near or below the simulated amounts of NH*, DFT's layers rebuild the face or react, so their saturation is unsure, and a real face may go on reacting.", "rev-vdW-DF2": 100.0, "r²SCAN+rVV10": 75.0, "optB88-vdW": 50.0, "RPBE": 0.0}, {"member": "N2O", "note": "With shared crowding, 25 K. The precursor's own deposition leaves 0 K of rev-vdW-DF2's window if its carbon can also become graphite with no barrier. At 300 °C rev-vdW-DF2 favours solid C after Ir(C2H4)2(acac), by 1.06 eV an atom; and IrO2 after N2O, by 0.21 eV an atom. The model keeps such atoms on top, for another dose to remove, so a real film may be less pure, or that solid. Its outcome depends on steps whose tops weren't found. The precursor's carbon has no sink in the model's main runs, so any that stays shuts the face, and limits the growth by assumption. A lack of deposition by the precursor alone, or a window's upper end, is therefore no sign that it's stable. In the other limit, if its carbon can also become graphite with no barrier, which may be too easy, the precursor alone first goes on depositing at 150 °C in rev-vdW-DF2. Only bare C atoms and chains become graphite, so any other fragments can jam the face, and delay that by over 100 K. IrO3 leaves as fast as its vapour pressure in the model allows at 325 to 400 °C in rev-vdW-DF2; 500 to 625 °C in r²SCAN+rVV10; 325 to 475 °C in optB88-vdW. That rate is an upper bound, and the pressure can be several powers of ten off, so any etching, onset or end of growth there is unsure. Up to 400 °C the film is etched as IrO3 in only some functionals (400 °C in rev-vdW-DF2; 350 to 400 °C in RPBE), so that may be their error. At 350 °C that gas's vapour pressure is about 1e-5 Pa in rev-vdW-DF2, 1e-10 Pa in r²SCAN+rVV10, 1e-6 Pa in optB88-vdW and 1e6 Pa in RPBE.", "rev-vdW-DF2": 125.0, "r²SCAN+rVV10": 125.0, "optB88-vdW": 125.0, "RPBE": 0.0}, {"member": "NH3", "note": "With shared crowding, 25 K. The precursor's own deposition leaves 0 K of rev-vdW-DF2's window if its carbon can also become graphite with no barrier. At 375 °C rev-vdW-DF2 favours solid C after Ir(C2H4)2(acac), by 1.10 eV an atom. The model keeps such atoms on top, for another dose to remove, so a real film may be less pure, or that solid. The precursor's carbon has no sink in the model's main runs, so any that stays shuts the face, and limits the growth by assumption. A lack of deposition by the precursor alone, or a window's upper end, is therefore no sign that it's stable. In the other limit, if its carbon can also become graphite with no barrier, which may be too easy, the precursor alone first goes on depositing at 150 °C in rev-vdW-DF2. Only bare C atoms and chains become graphite, so any other fragments can jam the face, and delay that by over 100 K.", "rev-vdW-DF2": 100.0, "r²SCAN+rVV10": 75.0, "optB88-vdW": 25.0, "RPBE": 0.0}, {"member": "NH3 and then H2", "note": "With shared crowding, 0 K. The precursor's own deposition leaves 0 K of rev-vdW-DF2's window if its carbon can also become graphite with no barrier. At 375 °C rev-vdW-DF2 favours solid C after Ir(C2H4)2(acac), by 1.11 eV an atom. The model keeps such atoms on top, for another dose to remove, so a real film may be less pure, or that solid. The precursor's carbon has no sink in the model's main runs, so any that stays shuts the face, and limits the growth by assumption. A lack of deposition by the precursor alone, or a window's upper end, is therefore no sign that it's stable. In the other limit, if its carbon can also become graphite with no barrier, which may be too easy, the precursor alone first goes on depositing at 150 °C in rev-vdW-DF2. Only bare C atoms and chains become graphite, so any other fragments can jam the face, and delay that by over 100 K.", "rev-vdW-DF2": 100.0, "r²SCAN+rVV10": 250.0, "optB88-vdW": 25.0, "RPBE": 0.0}, {"member": "O2", "note": "With shared crowding, 0 K. The precursor's own deposition leaves 0 K of rev-vdW-DF2's window if its carbon can also become graphite with no barrier. At 275 °C rev-vdW-DF2 favours solid C after Ir(C2H4)2(acac), by 0.99 eV an atom; and IrO2 after O2, by 0.44 eV an atom. The model keeps such atoms on top, for another dose to remove, so a real film may be less pure, or that solid. The precursor's carbon has no sink in the model's main runs, so any that stays shuts the face, and limits the growth by assumption. A lack of deposition by the precursor alone, or a window's upper end, is therefore no sign that it's stable. In the other limit, if its carbon can also become graphite with no barrier, which may be too easy, the precursor alone first goes on depositing at 150 °C in rev-vdW-DF2. Only bare C atoms and chains become graphite, so any other fragments can jam the face, and delay that by over 100 K. IrO2 or IrO3 leaves as fast as its vapour pressure in the model allows at 325 to 650 °C in rev-vdW-DF2; 500 to 650 °C in r²SCAN+rVV10; 325 to 650 °C in optB88-vdW. That rate is an upper bound, and the pressure can be several powers of ten off, so any etching, onset or end of growth there is unsure. Up to 400 °C the film is etched as IrO3 in only some functionals (400 °C in rev-vdW-DF2; 50 to 400 °C in RPBE), so that may be their error. At 50 °C that gas's vapour pressure is about 1e-21 Pa in rev-vdW-DF2, 1e-30 Pa in r²SCAN+rVV10, 1e-22 Pa in optB88-vdW and 1e2 Pa in RPBE.", "rev-vdW-DF2": 175.0, "r²SCAN+rVV10": 175.0, "optB88-vdW": 125.0, "RPBE": 0.0}, {"member": "O2 and then CH3OH", "note": "With shared crowding, 0 K. The precursor's own deposition leaves 0 K of rev-vdW-DF2's window if its carbon can also become graphite with no barrier. At 225 °C rev-vdW-DF2 favours solid C after Ir(C2H4)2(acac), by 0.87 eV an atom; and IrO2 after O2, by 0.47 eV an atom; and C after CH3OH, by 0.60 eV an atom. The model keeps such atoms on top, for another dose to remove, so a real film may be less pure, or that solid. Its outcome depends on steps whose tops weren't found. The precursor's carbon has no sink in the model's main runs, so any that stays shuts the face, and limits the growth by assumption. A lack of deposition by the precursor alone, or a window's upper end, is therefore no sign that it's stable. In the other limit, if its carbon can also become graphite with no barrier, which may be too easy, the precursor alone first goes on depositing at 150 °C in rev-vdW-DF2. Only bare C atoms and chains become graphite, so any other fragments can jam the face, and delay that by over 100 K. IrO2 or IrO3 leaves as fast as its vapour pressure in the model allows at 325 to 650 °C in rev-vdW-DF2; 500 to 650 °C in r²SCAN+rVV10; 325 to 650 °C in optB88-vdW. That rate is an upper bound, and the pressure can be several powers of ten off, so any etching, onset or end of growth there is unsure. Up to 400 °C the film is etched as IrO3 in only some functionals (350 to 400 °C in rev-vdW-DF2; 50 to 400 °C in RPBE), so that may be their error. At 50 °C that gas's vapour pressure is about 1e-21 Pa in rev-vdW-DF2, 1e-30 Pa in r²SCAN+rVV10, 1e-22 Pa in optB88-vdW and 1e2 Pa in RPBE.", "rev-vdW-DF2": 175.0, "r²SCAN+rVV10": 125.0, "optB88-vdW": 75.0, "RPBE": 0.0}, {"member": "O2 and then H2", "note": "With shared crowding, 75 K. The precursor's own deposition leaves 50 K of rev-vdW-DF2's window if its carbon can also become graphite with no barrier. At 250 °C rev-vdW-DF2 favours solid C after Ir(C2H4)2(acac), by 1.03 eV an atom; and IrO2 after O2, by 0.46 eV an atom. The model keeps such atoms on top, for another dose to remove, so a real film may be less pure, or that solid. The precursor's carbon has no sink in the model's main runs, so any that stays shuts the face, and limits the growth by assumption. A lack of deposition by the precursor alone, or a window's upper end, is therefore no sign that it's stable. In the other limit, if its carbon can also become graphite with no barrier, which may be too easy, the precursor alone first goes on depositing at 150 °C in rev-vdW-DF2. Only bare C atoms and chains become graphite, so any other fragments can jam the face, and delay that by over 100 K. IrO2 or IrO3 leaves as fast as its vapour pressure in the model allows at 325 to 650 °C in rev-vdW-DF2; 500 to 650 °C in r²SCAN+rVV10; 325 to 650 °C in optB88-vdW. That rate is an upper bound, and the pressure can be several powers of ten off, so any etching, onset or end of growth there is unsure. Up to 400 °C the film is etched as IrO3 in only some functionals (400 °C in rev-vdW-DF2; 50 to 400 °C in RPBE), so that may be their error. At 50 °C that gas's vapour pressure is about 1e-21 Pa in rev-vdW-DF2, 1e-30 Pa in r²SCAN+rVV10, 1e-22 Pa in optB88-vdW and 1e2 Pa in RPBE.", "rev-vdW-DF2": 250.0, "r²SCAN+rVV10": 300.0, "optB88-vdW": 175.0, "RPBE": 0.0}, {"member": "O2 and then NH3", "note": "With shared crowding, 0 K. The precursor's own deposition leaves 0 K of rev-vdW-DF2's window if its carbon can also become graphite with no barrier. At 275 °C rev-vdW-DF2 favours solid C after Ir(C2H4)2(acac), by 1.04 eV an atom; and IrO2 after O2, by 0.44 eV an atom. The model keeps such atoms on top, for another dose to remove, so a real film may be less pure, or that solid. The precursor's carbon has no sink in the model's main runs, so any that stays shuts the face, and limits the growth by assumption. A lack of deposition by the precursor alone, or a window's upper end, is therefore no sign that it's stable. In the other limit, if its carbon can also become graphite with no barrier, which may be too easy, the precursor alone first goes on depositing at 150 °C in rev-vdW-DF2. Only bare C atoms and chains become graphite, so any other fragments can jam the face, and delay that by over 100 K. IrO2 or IrO3 leaves as fast as its vapour pressure in the model allows at 325 to 650 °C in rev-vdW-DF2; 500 to 650 °C in r²SCAN+rVV10; 325 to 650 °C in optB88-vdW. That rate is an upper bound, and the pressure can be several powers of ten off, so any etching, onset or end of growth there is unsure. Up to 400 °C the film is etched as IrO3 in only some functionals (400 °C in rev-vdW-DF2; 50 to 400 °C in RPBE), so that may be their error. At 50 °C that gas's vapour pressure is about 1e-21 Pa in rev-vdW-DF2, 1e-30 Pa in r²SCAN+rVV10, 1e-22 Pa in optB88-vdW and 1e2 Pa in RPBE.", "rev-vdW-DF2": 200.0, "r²SCAN+rVV10": 225.0, "optB88-vdW": 125.0, "RPBE": 0.0}, {"member": "O3", "note": "With shared crowding, 50 K. The precursor's own deposition leaves 25 K of rev-vdW-DF2's window if its carbon can also become graphite with no barrier. At 275 °C rev-vdW-DF2 favours solid C after Ir(C2H4)2(acac), by 0.99 eV an atom; and IrO2 after O3, by 1.02 eV an atom. The model keeps such atoms on top, for another dose to remove, so a real film may be less pure, or that solid. The precursor's carbon has no sink in the model's main runs, so any that stays shuts the face, and limits the growth by assumption. A lack of deposition by the precursor alone, or a window's upper end, is therefore no sign that it's stable. In the other limit, if its carbon can also become graphite with no barrier, which may be too easy, the precursor alone first goes on depositing at 150 °C in rev-vdW-DF2. Only bare C atoms and chains become graphite, so any other fragments can jam the face, and delay that by over 100 K. IrO2 or IrO3 leaves as fast as its vapour pressure in the model allows at 325 to 350 and 425 to 650 °C in rev-vdW-DF2; 500 to 650 °C in r²SCAN+rVV10; 325 to 650 °C in optB88-vdW. That rate is an upper bound, and the pressure can be several powers of ten off, so any etching, onset or end of growth there is unsure. Up to 400 °C the film is etched as IrO3 in only some functionals (50 to 400 °C in RPBE), so that may be their error. At 50 °C that gas's vapour pressure is about 1e-21 Pa in rev-vdW-DF2, 1e-30 Pa in r²SCAN+rVV10, 1e-22 Pa in optB88-vdW and 1e2 Pa in RPBE. Near or below the simulated amounts of O*, DFT's layers rebuild the face or react, so their saturation is unsure, and a real face may go on reacting.", "rev-vdW-DF2": 250.0, "r²SCAN+rVV10": 250.0, "optB88-vdW": 175.0, "RPBE": 0.0}, {"member": "O3 and then H2", "note": "With shared crowding, 150 K. The precursor's own deposition leaves 50 K of rev-vdW-DF2's window if its carbon can also become graphite with no barrier. At 250 °C rev-vdW-DF2 favours solid C after Ir(C2H4)2(acac), by 1.03 eV an atom; and IrO2 after O3, by 1.05 eV an atom. The model keeps such atoms on top, for another dose to remove, so a real film may be less pure, or that solid. The precursor's carbon has no sink in the model's main runs, so any that stays shuts the face, and limits the growth by assumption. A lack of deposition by the precursor alone, or a window's upper end, is therefore no sign that it's stable. In the other limit, if its carbon can also become graphite with no barrier, which may be too easy, the precursor alone first goes on depositing at 150 °C in rev-vdW-DF2. Only bare C atoms and chains become graphite, so any other fragments can jam the face, and delay that by over 100 K. IrO2 or IrO3 leaves as fast as its vapour pressure in the model allows at 325 to 350 and 425 to 650 °C in rev-vdW-DF2; 500 to 650 °C in r²SCAN+rVV10; 325 to 650 °C in optB88-vdW. That rate is an upper bound, and the pressure can be several powers of ten off, so any etching, onset or end of growth there is unsure. Up to 400 °C the film is etched as IrO3 in only some functionals (400 °C in rev-vdW-DF2; 50 to 400 °C in RPBE), so that may be their error. At 50 °C that gas's vapour pressure is about 1e-21 Pa in rev-vdW-DF2, 1e-30 Pa in r²SCAN+rVV10, 1e-22 Pa in optB88-vdW and 1e2 Pa in RPBE.", "rev-vdW-DF2": 275.0, "r²SCAN+rVV10": 300.0, "optB88-vdW": 175.0, "RPBE": 0.0}, {"member": "Si2H6", "note": "The precursor's carbon has no sink in the model's main runs, so any that stays shuts the face, and limits the growth by assumption. A lack of deposition by the precursor alone, or a window's upper end, is therefore no sign that it's stable. In the other limit, if its carbon can also become graphite with no barrier, which may be too easy, the precursor alone first goes on depositing at 150 °C in rev-vdW-DF2. Only bare C atoms and chains become graphite, so any other fragments can jam the face, and delay that by over 100 K.", "rev-vdW-DF2": 0.0, "r²SCAN+rVV10": 0.0, "optB88-vdW": 0.0, "RPBE": 0.0}, {"member": "SiH(CH3)3", "note": "The precursor's carbon has no sink in the model's main runs, so any that stays shuts the face, and limits the growth by assumption. A lack of deposition by the precursor alone, or a window's upper end, is therefore no sign that it's stable. In the other limit, if its carbon can also become graphite with no barrier, which may be too easy, the precursor alone first goes on depositing at 150 °C in rev-vdW-DF2. Only bare C atoms and chains become graphite, so any other fragments can jam the face, and delay that by over 100 K.", "rev-vdW-DF2": 0.0, "r²SCAN+rVV10": 0.0, "optB88-vdW": 0.0, "RPBE": 0.0}, {"member": "SiH4", "note": "The precursor's carbon has no sink in the model's main runs, so any that stays shuts the face, and limits the growth by assumption. A lack of deposition by the precursor alone, or a window's upper end, is therefore no sign that it's stable. In the other limit, if its carbon can also become graphite with no barrier, which may be too easy, the precursor alone first goes on depositing at 150 °C in rev-vdW-DF2. Only bare C atoms and chains become graphite, so any other fragments can jam the face, and delay that by over 100 K.", "rev-vdW-DF2": 0.0, "r²SCAN+rVV10": 0.0, "optB88-vdW": 0.0, "RPBE": 0.0}, {"member": "Zn(C2H5)2", "note": "The precursor's carbon has no sink in the model's main runs, so any that stays shuts the face, and limits the growth by assumption. A lack of deposition by the precursor alone, or a window's upper end, is therefore no sign that it's stable. In the other limit, if its carbon can also become graphite with no barrier, which may be too easy, the precursor alone first goes on depositing at 150 °C in rev-vdW-DF2. Only bare C atoms and chains become graphite, so any other fragments can jam the face, and delay that by over 100 K. Zn leaves as fast as its vapour pressure in the model allows at 200 to 650 °C in r²SCAN+rVV10. That rate is an upper bound, and the pressure can be several powers of ten off, so any etching, onset or end of growth there is unsure.", "rev-vdW-DF2": 0.0, "r²SCAN+rVV10": 0.0, "optB88-vdW": 0.0, "RPBE": 0.0}, {"member": "chd", "note": "With shared crowding, 50 K. The precursor's carbon has no sink in the model's main runs, so any that stays shuts the face, and limits the growth by assumption. A lack of deposition by the precursor alone, or a window's upper end, is therefore no sign that it's stable. In the other limit, if its carbon can also become graphite with no barrier, which may be too easy, the precursor alone first goes on depositing at 150 °C in rev-vdW-DF2. Only bare C atoms and chains become graphite, so any other fragments can jam the face, and delay that by over 100 K. At 275 °C in optB88-vdW the cycles don't settle, but swing, and their mean is given. Such swings need the model's uniform layer, and may not be real.", "rev-vdW-DF2": 0.0, "r²SCAN+rVV10": 0.0, "optB88-vdW": 0.0, "RPBE": 0.0}], "agreement": {"margin": 25.0, "all methods but RPBE": {"on_each_member's_sign": {"agree": 10, "disagree": 0, "too_close_to_tell": 19}, "on_each_pair's_order": {"agree": 174, "disagree": 26, "too_close_to_tell": 206}}, "all methods": {"on_each_member's_sign": {"agree": 0, "disagree": 0, "too_close_to_tell": 29}, "on_each_pair's_order": {"agree": 0, "disagree": 26, "too_close_to_tell": 380}}, "r²SCAN+rVV10 against rev-vdW-DF2": {"on_each_member's_sign": {"agree": 12, "disagree": 0, "too_close_to_tell": 17}, "on_each_pair's_order": {"agree": 209, "disagree": 24, "too_close_to_tell": 173}, "mean_difference": 31.0, "mean_absolute_difference_as_percent_of_the_mean_size": 56.8, "mean_absolute_difference_in_changes_between_members_as_percent_of_their_mean_size": 74.0}, "optB88-vdW against rev-vdW-DF2": {"on_each_member's_sign": {"agree": 11, "disagree": 0, "too_close_to_tell": 18}, "on_each_pair's_order": {"agree": 222, "disagree": 1, "too_close_to_tell": 183}, "mean_difference": -27.6, "mean_absolute_difference_as_percent_of_the_mean_size": 36.4, "mean_absolute_difference_in_changes_between_members_as_percent_of_their_mean_size": 37.0}, "RPBE against rev-vdW-DF2": {"on_each_member's_sign": {"agree": 0, "disagree": 0, "too_close_to_tell": 29}, "on_each_pair's_order": {"agree": 0, "disagree": 0, "too_close_to_tell": 406}, "mean_difference": -75.9, "mean_absolute_difference_as_percent_of_the_mean_size": 100.0, "mean_absolute_difference_in_changes_between_members_as_percent_of_their_mean_size": 100.0}}}]}